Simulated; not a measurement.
{"material": "Cm AlGa₃N₄(010) [wurtzite (11-20)] on I4₁/amd ZrSiO₄(110)", "family": "junctions of semiconductors and insulators", "design": {"substrate": "ZrSiO4", "film": "AlGa3N4", "fit": 1}, "method": "One abrupt interface between two stoichiometric slabs in vacuum, at 0 K, with the film strained to the substrate. Indices are on the axes of each space group's standard setting. Each crystal was relaxed beforehand in r²SCAN+rVV10 in VASP. The learned potential PET-MAD ranked its faces and endings, and with D3 chose the arrangement, and but for magnetic metals and some other magnets set the film's thinning and inner displacements and each slab's far face, which DFT holds as they are. r²SCAN+rVV10 in our DFT code (PAW, 480 eV, dipole correction) relaxed up to 6 Å on each side of the interface, and the same atoms of each slab alone, for up to three pairs of endings. The values are those of the pair with the highest work of separation less the cost of its two cuts, which is the potential's less what the bare slabs gain in DFT. Band edges are those of the unstrained bulk crystals in HSE06, plus any spin–orbit shift from r²SCAN in VASP, lined up by the atoms' potentials in each slab's middle, and followed to the interface along any field there.", "check_against_measurements": {"summary": "The valence offsets were compared with published measurements on 103 pairs, whatever face was measured, and the conduction offsets on 40, many of them derived from measured gaps. They were 0.91 and 0.93 eV off (root mean square). Half of the valence offsets were within 0.38 eV, but 19 missed by over 1 eV, and the worst by 3.9 eV. Sorted afterwards, those with a face that is said to be made neutral by a partly filled plane, or with a warning of a field, did no better than predicting no change, and those with a gap of over 6 eV were about 1.2 eV off. The work and the dipole are unchecked. About a fifth of the library was added after this comparison: most of its magnets, ordered alloys and semimetals, every crystal of over 24 atoms, and those with Pr, Nd or a noble gas.", "properties": {"valence offset": {"bar": "missed, with a mean error in a change of 0.92 eV, against a bar of 0.35 and 1.76 for predicting no change", "least_change_taken_as_resolved": "0.95 eV"}, "conduction offset": {"bar": "missed, with a mean error in a change of 0.70 eV, against a bar of 0.35 and 1.42 for predicting no change", "least_change_taken_as_resolved": "0.95 eV"}}}, "known_limit": "Our DFT code often warns that a k-mesh, which is shifted off Γ, lacks the crystal's symmetry. For 107 bulk crystals with that warning, the HSE06 gaps were within 0.1 eV of VASP's. Its effect on the slabs is untested.", "warnings": ["AlGa₃N₄ is a small ordered cell, which stands for a crystal whose mixed atoms are usually disordered. Its gap and band edges may differ from a random one's by a few tenths of an eV.", "Nothing tests how far the two crystals would react in time, or whether this interface could be grown. Other faces, endings or oxygen contents can give very different values."], "caution": "Some of these results are doubtful; see the notes after them.", "substrate": {"formula": "ZrSiO4", "space_group": "I4_1/amd", "lattice_lengths_A": [6.605, 6.605, 5.99], "face": "(110)", "cells_in_the_ending": 1, "outer_planes_before_relaxing": "O₂, ZrSi at 0.9 Å, O₂ at 1.7 Å, O₂ at 2.3 Å", "on_the_relaxed_bare_face": "each element's outermost atom lies at a depth of 0.0 Å for O, 0.8 Å for Si and 1.0 Å for Zr", "hse06_gap_eV": 6.49, "r2scan_rvv10_gap_without_spin_orbit_coupling_eV": 5.27, "spin_orbit_coupling_included": true, "bare_ionisation_energy_eV": 9.27, "bare_electron_affinity_eV": 2.78}, "film": {"formula": "AlGa3N4", "space_group": "Cm", "lattice_lengths_A": [11.642, 3.161, 5.475], "face": "(010)", "cells_in_the_ending": 1, "outer_planes_before_relaxing": "AlGa₃N₄, AlGa₃N₄ at 1.6 Å", "on_the_relaxed_bare_face": "each element's outermost atom lies at a depth of 0.0 Å for N, 0.2 Å for Ga and 0.3 Å for Al", "note": "The lattice lengths are the unstrained crystal's, and the bare levels the strained film's.", "hse06_gap_eV": 3.73, "r2scan_rvv10_gap_without_spin_orbit_coupling_eV": 2.87, "spin_orbit_coupling_included": true, "bare_ionisation_energy_eV": 6.7, "bare_electron_affinity_eV": 2.97}, "fit": "1 cell of AlGa₃N₄(010) on 2 of ZrSiO₄(110), with [001] along [1-1-1], in 56.0 Å² and 192 atoms; the film is strained by +4.6% and −4.9% in the plane and +0.2% along its normal", "values": {"valence_offset_eV": 2.47, "conduction_offset_eV": -0.28, "work_of_separation_J_per_m2": 1.15, "shortest_distance_across_A": 1.74, "interface_dipole_eV": -0.09, "alignment": "straddling (type I), with the lower conduction edge in AlGa₃N₄ and the higher valence edge in AlGa₃N₄"}, "standard_errors": {}, "definitions": {"valence_offset_eV": "The film's valence edge less the substrate's.", "conduction_offset_eV": "The film's conduction edge less the substrate's.", "work_of_separation_J_per_m2": "The energy to part the interface into two relaxed slabs, with the film still strained.", "shortest_distance_across_A": "The shortest distance between an atom of the substrate and one of the film.", "interface_dipole_eV": "How far joining raises the film's levels against the substrate's, from where a common vacuum level puts them."}, "search": ["the learned potential PET-MAD, with D3's dispersion, relaxed 32 placings, and has a work of separation of 1.16 J/m² for this one", "ZrSiO₄ ends, before relaxing and in one cell of its face, in O₂, ZrSi at 0.9 Å, O₂ at 1.7 Å, O₂ at 2.3 Å", "AlGa₃N₄ ends, before relaxing and in one cell of its face, in AlGa₃N₄, AlGa₃N₄ at 1.6 Å", "AlGa₃N₄'s indices are on its ordered cell's axes, and its (010) is the (11-20) face of its parent wurtzite"], "other_endings": [], "bonding": "shortest distance across 1.74 Å (Al–O, the film's atom first); contacts within 1.17 times their covalent radii and 0.7 Å of both atoms' shortest: Al–O 1.8 per nm² at 1.74 Å, N–Si 1.8 per nm² at 1.78 Å, Ga–O 3.6 per nm² at 1.91–1.96 Å, N–Zr 1.8 per nm² at 2.48 Å", "structure": {"cell_A": [[5.548, 0.0, 0.0], [0.918, 10.084, 0.0], [0.0, 0.0, 50.4]], "symbols": "O O Zr Si O O O O Zr Si O O O O Zr Si O O O O Zr Si O O O O Zr Si O O O O Zr Si O O O O Zr Si O O O O Zr Si O O O O Zr Si O O O O Zr Si O O O O Zr Si O O O O Zr Si O O O O Zr Si O O O O Zr Si O O O O Zr Si O O O O Zr Si O O Ga Ga Ga Al N N N N Ga Ga Ga Al N N N N Ga Ga Ga Al N N N N Ga Ga Ga Al N N N N Ga Ga Ga Al N N N N Ga Ga Ga Al N N N N Ga Ga Ga Al N N N N Ga Ga Ga Al N N N N Ga Ga Ga Al N N N N Ga Ga Ga Al N N N N Ga Ga Ga Al N N N N Ga Ga Ga Al N N N N", "substrate_atoms": 96, "positions_from_the_learned_potential_A": [[4.2, 1.09, 6.58], [4.6, 3.94, 6.56], [6.0, 5.04, 7.61], [4.39, 2.52, 7.37], [3.04, 2.24, 8.31], [5.73, 2.82, 8.32], [1.32, 0.42, 9.01], [1.9, 4.63, 9.02], [1.62, 2.52, 9.84], [3.23, 5.04, 9.87], [5.41, 1.36, 10.73], [3.37, 3.68, 10.72], [0.6, 3.68, 11.32], [2.64, 1.36, 11.32], [4.39, 2.52, 12.19], [0.46, 5.04, 12.19], [4.7, 4.6, 13.05], [4.08, 0.44, 13.05], [2.92, 2.96, 13.66], [0.31, 2.08, 13.66], [3.23, 5.04, 14.52], [1.62, 2.52, 14.52], [1.47, 3.89, 15.38], [1.76, 1.15, 15.38], [4.54, 1.15, 16.0], [4.24, 3.89, 16.0], [2.77, 0.0, 16.86], [4.39, 2.52, 16.86], [3.09, 2.08, 17.72], [5.7, 2.96, 17.72], [1.3, 0.44, 18.33], [1.93, 4.6, 18.33], [1.62, 2.52, 19.19], [3.23, 5.04, 19.19], [5.39, 1.38, 20.06], [3.37, 3.71, 20.12], [0.58, 3.62, 20.76], [2.57, 1.44, 20.68], [4.37, 2.56, 21.58], [0.51, 5.01, 21.6], [4.78, 4.54, 22.54], [4.1, 0.59, 22.24], [3.03, 2.9, 23.41], [0.45, 1.99, 23.5], [6.42, 9.96, 23.66], [1.66, 2.67, 24.35], [1.49, 4.29, 24.74], [1.62, 9.81, 25.37], [1.88, 6.14, 6.58], [2.28, 8.98, 6.56], [3.69, 10.08, 7.61], [2.08, 7.56, 7.37], [0.72, 7.28, 8.31], [3.42, 7.86, 8.32], [4.55, 5.46, 9.01], [5.14, 9.67, 9.02], [4.85, 7.56, 9.84], [5.55, 0.0, 9.87], [3.1, 6.4, 10.73], [1.06, 8.72, 10.72], [3.83, 8.72, 11.32], [5.87, 6.41, 11.32], [2.08, 7.56, 12.19], [3.69, 10.08, 12.19], [2.39, 9.65, 13.05], [1.76, 5.48, 13.05], [6.15, 8.0, 13.66], [3.55, 7.12, 13.66], [0.92, 10.08, 14.52], [4.85, 7.56, 14.52], [4.7, 8.93, 15.38], [5.0, 6.2, 15.38], [2.22, 6.2, 16.0], [1.93, 8.93, 16.0], [6.01, 5.04, 16.86], [2.08, 7.56, 16.86], [0.77, 7.12, 17.72], [3.38, 8.0, 17.72], [4.54, 5.48, 18.33], [5.16, 9.65, 18.33], [4.85, 7.56, 19.19], [0.92, 10.08, 19.19], [3.09, 6.42, 20.02], [1.07, 8.71, 20.05], [3.88, 8.75, 20.64], [5.86, 6.35, 20.7], [2.1, 7.52, 21.49], [2.77, 0.04, 21.47], [2.41, 9.62, 22.32], [1.87, 5.41, 22.37], [6.25, 7.86, 22.99], [3.59, 7.03, 22.89], [3.33, 5.1, 23.95], [4.82, 7.66, 23.76], [4.58, 9.15, 24.21], [4.88, 6.44, 24.81], [0.72, 1.2, 43.58], [5.48, 8.79, 43.57], [1.19, 6.23, 43.58], [5.02, 3.76, 43.55], [1.66, 9.46, 43.73], [5.09, 7.02, 43.84], [1.15, 4.42, 43.78], [4.65, 2.04, 43.79], [4.15, 6.38, 42.27], [2.11, 3.84, 42.24], [3.7, 1.34, 42.27], [2.55, 8.88, 42.23], [3.98, 4.45, 42.19], [1.87, 1.92, 42.22], [4.36, 9.5, 42.21], [2.33, 7.0, 42.23], [0.93, 1.31, 40.61], [5.32, 8.89, 40.6], [1.39, 6.36, 40.6], [4.86, 3.85, 40.6], [1.68, 9.45, 40.62], [5.11, 6.97, 40.64], [1.15, 4.43, 40.63], [4.65, 1.96, 40.64], [4.17, 6.36, 39.04], [2.09, 3.85, 39.04], [3.71, 1.33, 39.04], [2.54, 8.89, 39.04], [4.0, 4.42, 39.04], [1.88, 1.92, 39.04], [4.37, 9.48, 39.04], [2.35, 7.01, 39.04], [0.93, 1.32, 37.46], [5.32, 8.89, 37.46], [1.4, 6.37, 37.46], [4.85, 3.85, 37.46], [1.68, 9.46, 37.46], [5.11, 6.97, 37.46], [1.14, 4.44, 37.46], [4.66, 1.97, 37.46], [4.17, 6.36, 35.88], [2.09, 3.85, 35.88], [3.71, 1.33, 35.88], [2.54, 8.89, 35.88], [4.0, 4.42, 35.88], [1.88, 1.92, 35.88], [4.37, 9.48, 35.88], [2.35, 7.01, 35.88], [0.93, 1.32, 34.29], [5.32, 8.89, 34.29], [1.4, 6.37, 34.29], [4.85, 3.85, 34.29], [1.68, 9.46, 34.29], [5.11, 6.97, 34.29], [1.14, 4.44, 34.29], [4.66, 1.97, 34.29], [4.17, 6.36, 32.71], [2.09, 3.85, 32.71], [3.71, 1.33, 32.71], [2.54, 8.89, 32.71], [4.0, 4.42, 32.71], [1.88, 1.92, 32.71], [4.37, 9.48, 32.71], [2.35, 7.01, 32.71], [0.93, 1.33, 31.09], [5.34, 8.89, 31.17], [1.4, 6.36, 31.13], [4.84, 3.86, 31.1], [1.67, 9.48, 31.17], [5.13, 6.96, 31.15], [1.14, 4.43, 31.12], [4.66, 1.98, 31.11], [4.17, 6.36, 29.58], [2.07, 3.86, 29.54], [3.7, 1.32, 29.54], [2.54, 8.9, 29.61], [3.98, 4.41, 29.5], [1.86, 1.93, 29.42], [4.36, 9.5, 29.67], [2.36, 7.01, 29.57], [0.86, 1.27, 27.83], [5.3, 8.9, 28.07], [1.42, 6.44, 27.93], [4.82, 3.9, 27.85], [1.6, 9.47, 28.1], [5.15, 6.99, 28.04], [1.08, 4.49, 27.99], [4.65, 2.01, 27.87], [4.12, 6.4, 26.57], [2.15, 4.01, 26.55], [3.49, 1.23, 26.58], [2.5, 8.86, 26.53], [3.94, 4.48, 26.29], [1.93, 2.13, 26.03], [4.17, 9.55, 26.77], [2.36, 7.03, 26.39]], "relaxed_positions_A": [[4.2, 1.09, 6.58], [4.6, 3.94, 6.56], [6.0, 5.04, 7.61], [4.39, 2.52, 7.37], [3.04, 2.24, 8.31], [5.73, 2.82, 8.32], [1.32, 0.42, 9.01], [1.9, 4.63, 9.02], [1.62, 2.52, 9.84], [3.23, 5.04, 9.87], [5.41, 1.36, 10.73], [3.37, 3.68, 10.72], [0.6, 3.68, 11.32], [2.64, 1.36, 11.32], [4.39, 2.52, 12.19], [0.46, 5.04, 12.19], [4.7, 4.6, 13.05], [4.08, 0.44, 13.05], [2.92, 2.96, 13.66], [0.31, 2.08, 13.66], [3.23, 5.04, 14.52], [1.62, 2.52, 14.52], [1.47, 3.89, 15.38], [1.76, 1.15, 15.38], [4.54, 1.15, 16.0], [4.24, 3.89, 16.0], [2.77, 0.0, 16.86], [4.39, 2.52, 16.86], [3.09, 2.08, 17.72], [5.7, 2.96, 17.72], [1.3, 0.44, 18.33], [1.93, 4.6, 18.33], [1.62, 2.52, 19.19], [3.23, 5.04, 19.19], [5.39, 1.39, 20.04], [3.37, 3.7, 20.11], [0.58, 3.62, 20.75], [2.56, 1.43, 20.68], [4.37, 2.57, 21.58], [0.51, 5.01, 21.6], [4.78, 4.54, 22.53], [4.11, 0.59, 22.21], [3.04, 2.89, 23.41], [0.45, 1.99, 23.5], [6.42, 9.97, 23.66], [1.67, 2.67, 24.35], [1.5, 4.29, 24.72], [1.64, 9.79, 25.35], [1.88, 6.14, 6.58], [2.28, 8.98, 6.56], [3.69, 10.08, 7.61], [2.08, 7.56, 7.37], [0.72, 7.28, 8.31], [3.42, 7.86, 8.32], [4.55, 5.46, 9.01], [5.14, 9.67, 9.02], [4.85, 7.56, 9.84], [5.55, 0.0, 9.87], [3.1, 6.4, 10.73], [1.06, 8.72, 10.72], [3.83, 8.72, 11.32], [5.87, 6.41, 11.32], [2.08, 7.56, 12.19], [3.69, 10.08, 12.19], [2.39, 9.65, 13.05], [1.76, 5.48, 13.05], [6.15, 8.0, 13.66], [3.55, 7.12, 13.66], [0.92, 10.08, 14.52], [4.85, 7.56, 14.52], [4.7, 8.93, 15.38], [5.0, 6.2, 15.38], [2.22, 6.2, 16.0], [1.93, 8.93, 16.0], [6.01, 5.04, 16.86], [2.08, 7.56, 16.86], [0.77, 7.12, 17.72], [3.38, 8.0, 17.72], [4.54, 5.48, 18.33], [5.16, 9.65, 18.33], [4.85, 7.56, 19.19], [0.92, 10.08, 19.19], [3.09, 6.43, 20.01], [1.07, 8.7, 20.04], [3.89, 8.75, 20.63], [5.85, 6.35, 20.69], [2.1, 7.52, 21.49], [2.78, 0.04, 21.47], [2.42, 9.62, 22.32], [1.88, 5.41, 22.35], [6.25, 7.85, 22.98], [3.59, 7.02, 22.88], [3.33, 5.1, 23.96], [4.82, 7.66, 23.74], [4.58, 9.16, 24.17], [4.88, 6.44, 24.81], [0.71, 1.21, 43.59], [5.48, 8.8, 43.59], [1.19, 6.24, 43.59], [5.02, 3.77, 43.56], [1.65, 9.48, 43.75], [5.08, 7.03, 43.85], [1.14, 4.43, 43.79], [4.64, 2.05, 43.81], [4.14, 6.39, 42.28], [2.1, 3.85, 42.25], [3.69, 1.35, 42.28], [2.54, 8.89, 42.24], [3.97, 4.46, 42.2], [1.87, 1.93, 42.23], [4.35, 9.51, 42.22], [2.32, 7.01, 42.24], [0.92, 1.32, 40.62], [5.32, 8.91, 40.62], [1.38, 6.37, 40.61], [4.85, 3.86, 40.62], [1.68, 9.46, 40.64], [5.1, 6.98, 40.65], [1.14, 4.44, 40.64], [4.64, 1.98, 40.65], [4.16, 6.37, 39.06], [2.08, 3.86, 39.06], [3.71, 1.34, 39.06], [2.53, 8.9, 39.06], [3.99, 4.43, 39.06], [1.87, 1.94, 39.06], [4.37, 9.49, 39.06], [2.34, 7.02, 39.06], [0.92, 1.33, 37.47], [5.31, 8.9, 37.47], [1.39, 6.38, 37.47], [4.85, 3.86, 37.47], [1.67, 9.47, 37.47], [5.11, 6.98, 37.47], [1.13, 4.45, 37.47], [4.65, 1.98, 37.47], [4.16, 6.37, 35.89], [2.08, 3.86, 35.89], [3.71, 1.34, 35.89], [2.53, 8.9, 35.89], [3.99, 4.43, 35.89], [1.87, 1.94, 35.89], [4.37, 9.49, 35.89], [2.34, 7.02, 35.89], [0.92, 1.33, 34.3], [5.31, 8.9, 34.3], [1.39, 6.38, 34.3], [4.85, 3.86, 34.3], [1.67, 9.47, 34.3], [5.11, 6.98, 34.3], [1.13, 4.45, 34.3], [4.65, 1.98, 34.3], [4.16, 6.37, 32.72], [2.08, 3.86, 32.72], [3.71, 1.34, 32.72], [2.53, 8.9, 32.72], [3.99, 4.43, 32.72], [1.87, 1.94, 32.72], [4.37, 9.49, 32.72], [2.34, 7.02, 32.72], [0.93, 1.34, 31.1], [5.33, 8.9, 31.17], [1.4, 6.38, 31.14], [4.84, 3.87, 31.11], [1.66, 9.49, 31.17], [5.12, 6.97, 31.16], [1.13, 4.44, 31.13], [4.65, 1.99, 31.11], [4.16, 6.37, 29.58], [2.06, 3.87, 29.55], [3.69, 1.34, 29.55], [2.54, 8.92, 29.61], [3.97, 4.43, 29.51], [1.85, 1.95, 29.44], [4.36, 9.51, 29.67], [2.35, 7.03, 29.58], [0.86, 1.29, 27.86], [5.3, 8.91, 28.07], [1.42, 6.45, 27.93], [4.81, 3.9, 27.86], [1.61, 9.49, 28.1], [5.15, 7.0, 28.04], [1.08, 4.5, 27.99], [4.63, 2.03, 27.88], [4.12, 6.41, 26.57], [2.14, 4.0, 26.55], [3.5, 1.23, 26.56], [2.51, 8.87, 26.53], [3.93, 4.49, 26.29], [1.92, 2.13, 26.03], [4.19, 9.56, 26.74], [2.37, 7.04, 26.39]], "largest_force_eV_per_A": 0.069}, "notes_on_the_results": {"warnings": ["The joined cell has rearranged, moving an atom of O in ZrSiO₄ by 1.9 Å, and another search could end elsewhere.", "The crystals have begun to react or mix, and the values include that. These atoms have lost at least half of their shortest bonds to their own crystal, and are bonded to the other: 1 O of ZrSiO₄ (from Si to Al)."]}, "run_times": ["structure search with the learned potential PET-MAD and D3 (192 atoms): 606 s on 16 vCPUs (AMD EPYC).", "r²SCAN+rVV10 potentials and edges of a bulk crystal in our DFT code, 2 runs (8 to 12 atoms): 5 to 8 s each on 16 vCPUs (AMD EPYC, Intel Xeon).", "HSE06 band edges of a bulk crystal in our DFT code, 2 runs (8 to 12 atoms): 9 to 14 s each on 16 vCPUs (AMD EPYC, Intel Xeon).", "r²SCAN+rVV10 relaxation of a slab in our DFT code, 3 runs (96 to 192 atoms): 104 to 568 s each on 16 vCPUs (AMD EPYC, Intel Xeon).", "r²SCAN+rVV10 single point of a slab in our DFT code, 3 runs (96 to 192 atoms): 43 to 127 s each on 16 vCPUs (AMD EPYC, Intel Xeon)."]}